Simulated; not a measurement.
{"subject": "Segregation of Si to the Σ5 (001) twist boundary of Rh (fcc)", "series": ["Guests at the Σ5 (001) twist boundary of Rh (fcc), in which the guest changes", "Si at the grain boundaries of Rh (fcc), in which the boundary changes", "Si at the Σ5 (001) twist boundary of fcc metals, in which the host changes"], "method": "Plane-wave PAW r²SCAN, at a cutoff of 450 eV, with no spin–orbit coupling, zero-point energy or entropy. The periodic cell has 150 sites and one guest for every 0.72 nm² of the boundary, 8.5 Å from its images. Its size is fixed, and its second boundary, whose atoms are held, is 13.6 Å away. The learned potential PET-MAD proposed forms at the boundary from 88 starts. r²SCAN relaxed 11 of those forms, mostly the likeliest to be lowest. The perfect crystal, in a cell of 108 sites, was searched likewise. The starts had the guest both on sites and in holes, and an atom that it replaces goes to the perfect crystal. The boundary has more symmetry than the whole cell, so some of the forms that were relaxed may be near copies. Only the lowest of any that match is listed. A guest beside a vacancy wasn't tried, and a large one may lie lower there. Relaxations ran to 0.015 eV/Å, looser than the program's default, on 5 k-points with a Gaussian smearing of 0.25 eV. Each energy is a single point on 27 k-points, at a smearing of 0.15 eV, with a search for lower electronic states, extrapolated to no smearing. In those the program solves a few k-points and interpolates to the rest, which isn't its default, and the search's trials take a coarser mesh. The other cells' meshes are about as dense. The other methods are such single points on r²SCAN's lowest structures, scaled to their own volume of Rh: PBEsol (360 eV, lengths × 0.9943) and RPBE (360 eV, lengths × 1.0142). Neighbours are an element's atoms up to 1.25 times as far as its nearest. A segregation energy is a form's energy less that of the guest's lowest form in the perfect crystal, so a negative one means that the boundary binds it. Whether the guest would dissolve or precipitate isn't tested.", "known_errors": "In our tests on 14 cases in metals, twice the area moved the lowest segregation energy by 0.04 eV on average (6% of the mean size, and at most 0.20 eV), and the change in the work of separation by 0.05 eV on average (5% of the mean size, and at most 0.39 eV). Harder searches on other potentials found a form over 0.05 eV lower, in the bulk or at the boundary, in none of 40 random cases, and on the faces in 1 of 40.", "lab_check": "This sort missed its lab check, of segregation energies in metals. Differences between guests' enthalpies in one metal were off by 0.43 eV, or 139% of their measured size. The median of three of our higher-energy boundaries stood for a polycrystal. Ours is the lowest site's energy at 0 K, while a measurement is made hot, and averages over many sites.", "clean_boundary": {"method": "r²SCAN", "crystal": "fcc", "sigma": 5, "disorientation_deg": 36.87, "energy_J_m2": 1.203, "excess_volume_A": 0.25, "work_of_separation_J_m2": 4.09, "roomiest_hole_radius_A": 2.0, "roomiest_hole_radius_in_the_bulk_A": 1.9, "repeat_in_coincidence_cells": 1, "found_by": "A search of 1,241 trials on interatomic potentials, ranked by the learned PET-MAD, varied the grains' slide, the boundary's number of atoms and its repeat, at the crystal's composition. r²SCAN relaxed the lowest candidates, and this is the lowest of those that ended soundly, or the simplest that ties with it. Another form lies within 3% of its energy."}, "in_the_perfect_crystal": [{"form": "in place of Rh", "r²SCAN": {"site_without_the_guest": {"neighbours": "12 Rh at a mean 2.69 Å", "Voronoi_volume_A3": 13.7}, "guest_to_neighbours_A": {"Rh": [2.66, 2.66, 2.66, 2.66, 2.66, 2.66, 2.66, 2.66, 2.66, 2.66, 2.66, 2.66]}, "guest_Voronoi_volume_A3": 13.3, "largest_move_of_the_host_A": 0.03, "guest_Bader_charge_e": 0.66}}], "at_the_boundary": [{"form": "in place of Rh, 1.1 Å from the plane", "r²SCAN": {"site_without_the_guest": {"neighbours": "10 Rh at a mean 2.65 Å", "Voronoi_volume_A3": 14.5}, "guest_to_neighbours_A": {"Rh": [2.34, 2.51, 2.53, 2.54, 2.55, 2.6, 2.6, 2.66, 2.75, 2.81]}, "guest_Voronoi_volume_A3": 13.4, "largest_move_of_the_host_A": 0.27, "guest_Bader_charge_e": 0.86, "segregation_energy_eV": -0.56}}, {"form": "in place of Rh, 3.0 Å from the plane (the tightest site)", "r²SCAN": {"site_without_the_guest": {"neighbours": "12 Rh at a mean 2.67 Å", "Voronoi_volume_A3": 13.5}, "guest_to_neighbours_A": {"Rh": [2.59, 2.59, 2.59, 2.59, 2.65, 2.65, 2.65, 2.66, 2.68, 2.68, 2.68, 2.68]}, "guest_Voronoi_volume_A3": 13.0, "largest_move_of_the_host_A": 0.05, "guest_Bader_charge_e": 0.69, "segregation_energy_eV": -0.06}}, {"form": "in place of Rh, 0.9 Å from the plane (the roomiest site)", "r²SCAN": {"site_without_the_guest": {"neighbours": "12 Rh at a mean 2.77 Å", "Voronoi_volume_A3": 15.3}, "guest_to_neighbours_A": {"Rh": [2.7, 2.7, 2.71, 2.71, 2.72, 2.72, 2.73, 2.74, 2.79, 2.8, 2.8, 2.8]}, "guest_Voronoi_volume_A3": 14.9, "largest_move_of_the_host_A": 0.04, "guest_Bader_charge_e": 0.51, "segregation_energy_eV": 0.28}}], "lowest_form": {"segregation_energy_eV": {"r²SCAN": -0.56, "PBEsol": -0.57, "RPBE": -0.54}, "agreement": "The methods agree on the sign. In r²SCAN, PBEsol and RPBE the boundary binds the guest. They span 0.03 eV, or 5% of the largest."}, "cohesion": {"method": "The cell is parted at the weakest cut that was found for the clean boundary (others may be as weak) by 13 Å of vacuum, with a dipole correction, and relaxed. The change in the work of separation is the guest's energy on the faces less that in its lowest form at the boundary (Rice and Wang's measure), so a positive one strengthens it and a negative one embrittles it. This is ideal brittle parting, with no plasticity, and it matters only as far as the guest gathers there. r²SCAN relaxed 3 of the potential's forms on the faces.", "lab_check": "This sort passed its lab check, of the sign of a guest's effect on cohesion in metals. Most of those measurements are loose, and the size of the change is unchecked.", "with_the_guest_in_its_lowest_form_on_or_just_under_either_face": {"form": "added, 1.3 Å beyond the outermost plane of a face", "r²SCAN": {"guest_to_neighbours_A": {"Rh": [2.31, 2.31, 2.31, 2.31]}, "largest_move_of_the_host_A": 0.12, "guest_Bader_charge_e": 0.93, "change_in_work_function_eV": 0.0, "segregation_energy_eV": -0.75}, "change_in_work_of_separation_eV_per_guest": {"r²SCAN": -0.19, "PBEsol": -0.08, "RPBE": -0.06}, "at_this_coverage": {"r²SCAN": {"J_m2": -0.04, "percent_of_the_clean_work": -1.0}}, "agreement": "The methods agree on the sign. In r²SCAN, PBEsol and RPBE it lowers the work of separation of the boundary. They span 0.13 eV, or 68% of the largest."}, "with_the_guest_left_where_that_cut_finds_it": {"form": "in place of Rh, 0.2 Å beneath the outermost plane of a face", "r²SCAN": {"site_without_the_guest": {"neighbours": "8 Rh at a mean 2.66 Å"}, "guest_to_neighbours_A": {"Rh": [2.53, 2.53, 2.53, 2.53, 2.61, 2.61, 2.61, 2.62]}, "largest_move_of_the_host_A": 0.09, "guest_Bader_charge_e": 0.53, "change_in_work_function_eV": -0.06, "segregation_energy_eV": -0.53}, "change_in_work_of_separation_eV_per_guest": {"r²SCAN": 0.03, "PBEsol": 0.02, "RPBE": 0.08}, "at_this_coverage": {"r²SCAN": {"J_m2": 0.01, "percent_of_the_clean_work": 0.2}}, "agreement": "In RPBE it raises the work of this parting, which isn't the easiest. In r²SCAN and PBEsol the value is within 0.05 eV of zero. They span 0.06 eV, or 75% of the largest."}}, "structure": {"about": "The lowest form at the boundary, relaxed in r²SCAN, in Å, from the guest outwards. The boundary is normal to z.", "cell": [[6.009, 6.009, 0.0], [-6.009, 6.009, 0.0], [-1.795, 2.99, 29.013]], "atoms": "Si 0.00 0.00 0.00; Rh -0.75 -0.48 -2.16; Rh 1.72 0.56 1.74; Rh -0.68 1.76 1.68; Rh 0.50 -1.83 1.69; Rh 2.25 -1.19 -0.14; Rh -1.86 -0.65 1.70; Rh 1.13 2.34 -0.13; Rh -2.43 1.06 -0.19; Rh -1.26 -2.42 -0.33; Rh 1.70 0.64 -2.14; Rh -0.09 -0.03 3.62; Rh -1.90 1.93 -2.43; Rh 3.51 1.14 -0.13; Rh 0.49 -2.91 -2.38; Rh -1.27 3.57 -0.35; Rh 1.15 -3.67 -0.12; Rh -3.71 -1.23 -0.10; Rh 0.48 3.09 -2.40; Rh 2.93 -1.75 -2.44; Rh -3.10 -1.77 -2.41; Rh -0.10 1.25 -4.20; Rh 1.08 -1.11 -4.19; Rh 2.32 -1.24 3.61; Rh 1.11 2.38 3.61; Rh 4.12 -0.65 1.69; Rh 2.93 2.97 1.70; Rh 0.50 4.16 1.70; Rh -2.47 1.18 3.61; Rh -1.28 -2.44 3.62; Rh -3.06 2.97 1.67; Rh -0.68 -4.22 1.70; Rh -4.26 0.58 1.73; Rh -4.30 0.65 -2.18; Rh -2.51 0.06 -4.21; Rh -1.30 -2.32 -4.23; Rh -1.88 -4.12 -2.40; Rh 3.54 1.18 3.62; Rh -1.29 3.59 3.61; Rh 1.13 -3.64 3.62; Rh -3.69 -1.24 3.61; Rh 2.30 2.45 -4.21; Rh 3.49 0.07 -4.22; Rh -1.30 3.67 -4.28; Rh 1.72 0.58 5.51; Rh 5.28 -0.55 -2.40; Rh 0.52 -1.82 5.51; Rh -0.68 1.79 5.51; Rh -1.89 -0.62 5.51; Rh 5.95 -0.01 -0.10; Rh 2.29 -3.55 -4.23; Rh -0.70 -0.54 -6.12; Rh -0.09 -4.74 -4.21; Rh 1.69 0.66 -6.12; Rh -4.91 -1.13 -4.22; Rh -1.91 1.84 -6.13; Rh 0.50 -2.95 -6.12; Rh 0.51 3.06 -6.13; Rh 4.12 -0.63 5.51; Rh 2.92 2.98 5.51; Rh 0.52 4.20 5.51; Rh -0.68 -4.23 5.52; Rh -0.09 5.98 3.61; Rh -3.09 2.98 5.51; Rh 2.89 -1.74 -6.13; Rh -4.29 0.59 5.51; Rh -3.11 -1.75 -6.12; Rh -0.08 -0.01 7.41; Rh -4.31 0.66 -6.13; Rh -1.91 -4.15 -6.13; Rh 2.32 -1.21 7.41; Rh 1.12 2.40 7.41; Rh -1.29 -2.41 7.41; Rh -2.49 1.19 7.42; Rh -0.10 1.25 -8.03; Rh 5.31 -0.53 -6.13; Rh 1.10 -1.15 -8.03; Rh 3.52 1.18 7.42; Rh 1.11 -3.61 7.42; Rh -1.29 3.59 7.41; Rh -3.69 -1.21 7.41; Rh -2.51 0.04 -8.03; Rh -1.30 -2.35 -8.04; Rh 2.31 2.46 -8.03; Rh 3.50 0.05 -8.03; Rh 2.31 -3.55 -8.03; Rh -0.10 -4.76 -8.03; Rh -4.91 -1.16 -8.02; Rh 1.72 0.61 9.31; Rh 0.51 -1.81 9.32; Rh -0.69 1.80 9.31; Rh -1.88 -0.60 9.31; Rh -0.08 6.00 7.42; Rh 4.71 -2.35 -8.03; Rh -0.71 -0.56 -9.93; Rh 1.71 0.65 -9.93; Rh 2.92 3.00 9.32; Rh 0.51 4.20 9.32; Rh -0.69 -4.21 9.31; Rh -3.09 2.99 9.32; Rh -4.30 0.61 9.32; Rh -1.90 1.84 -9.93; Rh 0.50 -2.97 -9.93; Rh 0.50 3.04 -9.93; Rh 2.91 -1.76 -9.93; Rh -3.10 -1.77 -9.93; Rh -1.88 5.41 9.32; Rh -1.90 -4.17 -9.93; Rh -0.09 0.02 11.23; Rh 5.30 -0.56 -9.93; Rh 1.71 -5.36 -9.93; Rh 2.32 -1.20 11.19; Rh 1.10 2.41 11.23; Rh -1.29 -2.41 11.23; Rh -2.48 1.21 11.23; Rh 3.53 1.21 11.23; Rh -3.69 -1.19 11.19; Rh -1.29 3.60 11.23; Rh -0.11 1.24 -11.85; Rh 1.11 -1.17 -11.81; Rh -2.50 0.04 -11.85; Rh -1.30 -2.38 -11.85; Rh 2.32 2.43 -11.85; Rh 3.51 0.05 -11.85; Rh -4.91 2.41 11.23; Rh 2.32 -3.58 -11.85; Rh -0.09 6.03 11.23; Rh -0.11 -4.77 -11.85; Rh -4.90 -1.17 -11.81; Rh 4.71 -2.38 -11.85; Rh 1.73 0.60 13.05; Rh 0.53 -1.76 13.05; Rh -1.91 -0.61 13.05; Rh -0.69 1.82 13.30; Rh -0.68 -0.60 -13.67; Rh 2.89 3.04 13.05; Rh 0.53 4.24 13.05; Rh -4.28 0.60 13.05; Rh -3.12 3.03 13.05; Rh 1.69 0.61 -13.67; Rh -0.69 -4.19 13.30; Rh 0.53 -2.97 -13.67; Rh 0.53 3.04 -13.67; Rh 2.89 -1.76 -13.67; Rh -3.12 -1.76 -13.67; Rh -1.91 5.40 13.05; Rh -1.90 -4.18 -13.92; Rh 5.33 -0.60 -13.67; Rh 1.69 -5.40 -13.67; Rh 4.11 -4.18 -13.92"}, "run_times": ["relaxations with the learned potential PET-MAD, which propose the guest's sites, 3 runs (108 to 150 atoms): 167 to 384 s each on 16 vCPUs (AMD EPYC).", "r²SCAN relaxation, 16 runs (108 to 150 atoms): 100 to 787 s each on 8 vCPUs (AMD EPYC, Intel Xeon).", "r²SCAN single point, with a search for lower electronic states, in the DFT code, 5 runs (108 to 151 atoms): 33 to 117 s each on one H200.", "PBEsol stresses of the perfect crystal, for its lattice, in the DFT code (1 atoms): 6 s on 16 vCPUs (AMD EPYC).", "PBEsol single point, with a search for lower electronic states, in the DFT code, 2 runs (108 atoms): 144 to 191 s each on 8 vCPUs (AMD EPYC).", "RPBE stresses of the perfect crystal, for its lattice, in the DFT code (1 atoms): 5 s on 16 vCPUs (AMD EPYC).", "RPBE single point, with a search for lower electronic states, in the DFT code, 2 runs (108 atoms): 247 to 358 s each on 8 vCPUs (AMD EPYC).", "r²SCAN relaxation (151 atoms): 268 s on 16 vCPUs (AMD EPYC).", "r²SCAN single point, with a search for lower electronic states, in the DFT code, 9 runs (150 atoms): 1,057 to 2,001 s each on 16 vCPUs (AMD EPYC, Intel Xeon).", "PBEsol single point, with a search for lower electronic states, in the DFT code, 5 runs (150 to 151 atoms): 28 to 41 s each on one H200.", "RPBE single point, with a search for lower electronic states, in the DFT code, 5 runs (150 to 151 atoms): 27 to 40 s each on one H200.", "r²SCAN relaxation, 5 runs (150 to 151 atoms): 13 to 25 s each on one H200."]}